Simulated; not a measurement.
{"material": "amorphous Al₆₃Si₂₈Y₉ oxide", "family": "silicate, aluminate and oxynitride glasses", "design": {"Al": 63, "Mg": 0, "Sr": 0, "La": 0, "Y": 9, "Sc": 0, "Ta": 0, "Ti": 0, "nitrogen": 0}, "nominal_atomic_percent": {"Al": 23.86, "Si": 10.61, "Y": 3.41, "O": 62.12}, "method": "One small cell of this glass, which a learned potential quenched from the melt. r²SCAN in the DFT code relaxed the atoms without spin, in a cell whose volume the potential had set, and HSE06 was run on the result. A gap lies between a cell's highest filled and lowest empty levels at Γ, so tail and defect states count. The formation energy is from the elements' crystals and O₂ and N₂ molecules, with no correction. The quench is many orders of magnitude faster than any real melt's, and the glass has no hydrogen or pores, so a deposited film may be denser or lighter. This composition may crystallise or unmix when it is really melted.", "check_against_measurements": "None of these values has been checked against measurements.", "atoms_in_the_cell": {"Al": 19, "O": 51, "Si": 9, "Y": 3}, "shows_crystalline_order": false, "formation_energy_ev_per_atom": -3.124, "r2scan_gap_ev": 4.572, "hse06_gap_ev": 5.685, "relaxation": {"converged": true, "steps": 5, "energy_change_ev": -0.051, "largest_force_left_ev_per_angstrom": 0.061}, "structure_from_the_learned_potential": {"cubic_cell_side_angstrom": 10.124, "positions_angstrom": {"Al": [[4.921, 0.391, 3.85], [8.246, 7.153, 0.064], [9.637, 8.955, 2.458], [5.709, 9.061, 1.061], [6.222, 2.499, 5.891], [1.544, 5.176, 2.302], [1.73, 0.341, 3.022], [4.511, 7.717, 5.268], [2.831, 2.877, 4.127], [8.171, 4.425, 6.017], [0.171, 0.318, 10.04], [8.584, 1.278, 7.293], [9.634, 5.253, 8.158], [1.623, 4.684, 5.74], [0.862, 7.476, 0.035], [1.344, 9.696, 7.721], [3.565, 6.916, 0.57], [7.193, 1.378, 2.836], [3.109, 2.192, 7.314]], "O": [[9.554, 7.817, 1.096], [7.227, 2.066, 1.203], [6.211, 1.538, 4.37], [7.853, 1.954, 8.837], [4.129, 7.904, 7.031], [1.204, 9.024, 9.373], [0.764, 6.628, 4.643], [0.41, 2.033, 0.369], [9.759, 6.722, 9.082], [5.237, 5.806, 7.885], [2.875, 0.44, 7.509], [8.797, 7.759, 3.606], [4.122, 8.519, 0.815], [5.928, 0.048, 2.431], [0.89, 1.746, 3.713], [0.808, 9.983, 1.618], [8.499, 5.408, 4.684], [2.918, 6.663, 9.07], [2.402, 2.94, 8.756], [7.094, 7.51, 8.889], [2.424, 2.99, 5.884], [4.883, 1.985, 6.93], [6.049, 0.093, 9.815], [7.915, 2.742, 6.436], [4.875, 6.252, 4.458], [6.748, 7.398, 6.289], [8.617, 0.211, 3.219], [5.347, 9.261, 5.003], [8.576, 10.091, 0.331], [1.942, 6.672, 1.332], [4.408, 3.61, 3.798], [1.874, 4.417, 3.902], [0.025, 4.195, 9.444], [2.981, 8.165, 4.575], [7.644, 5.463, 0.584], [0.831, 9.129, 3.832], [4.826, 5.781, 0.935], [8.532, 2.614, 3.404], [1.017, 8.564, 6.438], [6.467, 5.054, 2.814], [9.264, 0.811, 5.558], [10.091, 0.644, 8.114], [0.036, 4.64, 6.595], [6.753, 7.596, 1.408], [1.882, 3.943, 1.132], [7.886, 5.345, 7.571], [2.776, 5.663, 6.631], [9.898, 5.397, 2.504], [6.319, 4.216, 5.388], [7.181, 0.145, 6.964], [3.297, 1.073, 3.562]], "Si": [[7.412, 1.017, 10.037], [3.711, 6.432, 7.68], [5.449, 4.807, 4.11], [1.322, 3.253, 9.896], [9.454, 6.285, 3.83], [1.448, 8.111, 4.973], [9.464, 1.458, 4.103], [6.317, 5.968, 1.466], [6.703, 6.539, 7.657]], "Y": [[5.15, 9.895, 7.656], [7.649, 9.077, 5.231], [8.853, 3.681, 1.277]]}}, "structure_relaxed_by_dft": {"cubic_cell_side_angstrom": 10.124, "positions_angstrom": {"Al": [[4.92, 0.399, 3.863], [8.248, 7.169, 0.059], [9.644, 8.954, 2.469], [5.702, 9.062, 1.06], [6.229, 2.496, 5.912], [1.552, 5.184, 2.289], [1.721, 0.348, 3.03], [4.516, 7.701, 5.28], [2.844, 2.888, 4.121], [8.167, 4.423, 6.016], [0.169, 0.312, 10.04], [8.579, 1.277, 7.307], [9.644, 5.271, 8.149], [1.636, 4.699, 5.73], [0.864, 7.482, 0.04], [1.327, 9.695, 7.715], [3.578, 6.914, 0.567], [7.195, 1.373, 2.843], [3.096, 2.193, 7.306]], "O": [[9.56, 7.811, 1.108], [7.255, 2.048, 1.209], [6.221, 1.528, 4.383], [7.866, 1.957, 8.851], [4.133, 7.905, 7.04], [1.209, 9.031, 9.379], [0.765, 6.624, 4.64], [0.387, 2.034, 0.352], [9.76, 6.738, 9.08], [5.242, 5.801, 7.878], [2.858, 0.446, 7.508], [8.796, 7.756, 3.605], [4.116, 8.524, 0.813], [5.92, 0.046, 2.442], [0.879, 1.752, 3.713], [0.813, 9.984, 1.622], [8.504, 5.411, 4.688], [2.928, 6.651, 9.072], [2.382, 2.947, 8.74], [7.083, 7.506, 8.886], [2.429, 2.998, 5.868], [4.873, 1.972, 6.924], [6.06, 0.094, 9.823], [7.918, 2.743, 6.444], [4.871, 6.244, 4.438], [6.723, 7.398, 6.28], [8.617, 0.203, 3.209], [5.326, 9.267, 5.016], [8.578, 10.069, 0.316], [1.954, 6.677, 1.329], [4.417, 3.608, 3.789], [1.905, 4.432, 3.89], [0.012, 4.2, 9.442], [2.983, 8.138, 4.575], [7.648, 5.465, 0.58], [0.838, 9.14, 3.854], [4.833, 5.785, 0.947], [8.531, 2.604, 3.41], [1.019, 8.545, 6.447], [6.479, 5.054, 2.809], [9.243, 0.802, 5.556], [10.089, 0.649, 8.122], [0.054, 4.627, 6.597], [6.751, 7.599, 1.383], [1.853, 3.932, 1.129], [7.901, 5.365, 7.553], [2.789, 5.667, 6.623], [9.903, 5.397, 2.505], [6.32, 4.214, 5.388], [7.162, 0.155, 6.984], [3.293, 1.076, 3.561]], "Si": [[7.426, 1.011, 10.034], [3.721, 6.434, 7.681], [5.461, 4.804, 4.104], [1.304, 3.249, 9.884], [9.458, 6.289, 3.83], [1.452, 8.103, 4.977], [9.459, 1.442, 4.102], [6.325, 5.968, 1.463], [6.701, 6.542, 7.651]], "Y": [[5.126, 9.908, 7.684], [7.618, 9.086, 5.246], [8.858, 3.681, 1.26]]}}, "run_times": ["a learned potential's quench at 7 K/ps in LAMMPS, 4 melts to a run, 4 runs (399 to 401 atoms): 4,244 to 5,227 s each on 4 vCPUs (AMD EPYC).", "a learned potential's quench of 6 small cells in LAMMPS (79 atoms): 235 s on 4 vCPUs (AMD EPYC).", "r²SCAN relaxation, 6 runs (79 to 82 atoms): 13 to 37 s each on 16 vCPUs (AMD EPYC, Intel Xeon).", "r²SCAN single point, 6 runs (79 to 82 atoms): 8 to 15 s each on 16 vCPUs (AMD EPYC, Intel Xeon).", "HSE06 single point, 6 runs (79 to 82 atoms): 13 to 24 s each on 16 vCPUs (AMD EPYC, Intel Xeon)."]}